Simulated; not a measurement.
{"series": "Wet etching by HF₂⁻ with NH₄⁺, with 3 further water molecules: M(OH)₂(H₂O)–OM(OH)₂(H₂O)", "what_changes": "the element M", "about": "These values are gathered from the members' own records, and the series may have further members that aren't given here. A pair of members is compared in the methods that have both. The methods disagree on it if two put it in opposite orders, each by more than any stated margin, and it's otherwise too close to tell if one is within that margin. Signs are counted likewise. A percentage is null where the mean size is within the margin. Agreement between methods doesn't show that they're right.", "quantities": [{"quantity": "the free-energy barrier at 25 °C, in kJ/mol, as the largest rise from the separate reactants, their complex or an intermediate", "methods_and_checks": ["Each cluster is a free molecule, whose name gives the bond that breaks after a dash, or as atoms 1 and 2 of its SMILES, and one step's rate isn't a film's etch rate. The functionals' values are def2-TZVPD single points by PySCF 2.15.1, in SMD water unless another continuum is named, on B3LYP-D4's structures, which a learned potential proposed, and with B3LYP-D4's vibrations. Any CCSD(T) is Psi4 1.11's DLPNO, with MP2's correction to the basis limit and ωB97M-V's solvation. The separate reactants are the cluster alone, and the etchant with its waters, each at 1 mol/L but for water, which is pure. Every method's barrier is along the path whose top is the lowest found by ωB97M-V, though it may start from a minimum beside that path, and every method's highest free energy is on that same path, which needn't be the lowest by the other methods. These calculations missed their check against measurements. ωB97M-V's barriers are 13 kJ/mol (17%) off on average for molecules in water, and order 49 of 53 clearly different pairs rightly, but its differences are about as far off as the measured ones are large. Against films' etch rates it's 27 kJ/mol (30%) off for Si, Ge and their compounds, and 44 (54%) too low for metals' oxides. It orders only 24 of 35 clear pairs of films rightly, and wrongly makes nitride faster than silica in dilute HF, and Ge slower than Si in H₂O₂.", "A metal starts with at most four neighbours here, fewer than it has in many solids, and so may react far more easily than its film. Its levels include its uptake of water, which is taken to be fast, so they aren't like for like with a nonmetal's. It can take up only the case's own few waters, which it shares with any second metal, so it may still have too few.", "The etchant's parts start together, and the cost of bringing them together from a dilute bath is left out."], "members": [{"member": "Ga(OH)₂(H₂O)–OGa(OH)₂(H₂O)", "note": "Binding first. Its zero leaves out the coming together of HF₂⁻ and NH₄⁺ from a dilute bath, whose free energy is +11 kJ/mol by ωB97M-V at 1 mol/L, from three waters round each. The cluster's form has OH(Ga) and OH(Ga)(Ga) in place of the named form's O(Ga)(Ga) and OH₂(Ga), since none was found that is clearly lower by ωB97M-V.", "ωB97M-V": 31.4, "PBE0-D3(BJ)": 29.9, "r²SCAN-D4": 30.5, "LC-ωPBE-D3(BJ)": 26.1, "ωB97M-V in C-PCM": 28.1}, {"member": "In(OH)₂(H₂O)–OIn(OH)₂(H₂O)", "note": "Binding first. Its zero leaves out the coming together of HF₂⁻ and NH₄⁺ from a dilute bath, whose free energy is +11 kJ/mol by ωB97M-V at 1 mol/L, from three waters round each. The cluster's form has OH(In) and OH(In)(In) in place of the named form's O(In)(In) and OH₂(In), since none was found that is clearly lower by ωB97M-V.", "ωB97M-V": 62.7, "PBE0-D3(BJ)": 46.2, "r²SCAN-D4": 55.7, "LC-ωPBE-D3(BJ)": 54.9, "ωB97M-V in C-PCM": 64.7}], "agreement": {"margin": 4.0, "all methods": {"on_each_member's_sign": {"agree": 2, "disagree": 0}, "on_each_pair's_order": {"agree": 1, "disagree": 0}}, "PBE0-D3(BJ) against ωB97M-V": {"on_each_member's_sign": {"agree": 2, "disagree": 0}, "on_each_pair's_order": {"agree": 1, "disagree": 0}, "mean_difference": -9.0, "mean_absolute_difference_as_percent_of_the_mean_size": 19.1, "mean_absolute_difference_in_changes_between_members_as_percent_of_their_mean_size": 47.9}, "r²SCAN-D4 against ωB97M-V": {"on_each_member's_sign": {"agree": 2, "disagree": 0}, "on_each_pair's_order": {"agree": 1, "disagree": 0}, "mean_difference": -3.95, "mean_absolute_difference_as_percent_of_the_mean_size": 8.4, "mean_absolute_difference_in_changes_between_members_as_percent_of_their_mean_size": 19.5}, "LC-ωPBE-D3(BJ) against ωB97M-V": {"on_each_member's_sign": {"agree": 2, "disagree": 0}, "on_each_pair's_order": {"agree": 1, "disagree": 0}, "mean_difference": -6.55, "mean_absolute_difference_as_percent_of_the_mean_size": 13.9, "mean_absolute_difference_in_changes_between_members_as_percent_of_their_mean_size": 8.0}, "ωB97M-V in C-PCM against ωB97M-V": {"on_each_member's_sign": {"agree": 2, "disagree": 0}, "on_each_pair's_order": {"agree": 1, "disagree": 0}, "mean_difference": -0.65, "mean_absolute_difference_as_percent_of_the_mean_size": 5.6, "mean_absolute_difference_in_changes_between_members_as_percent_of_their_mean_size": 16.9}}}, {"quantity": "the path's highest free energy above the separate reactants at 25 °C, in kJ/mol", "methods_and_checks": ["Each cluster is a free molecule, whose name gives the bond that breaks after a dash, or as atoms 1 and 2 of its SMILES, and one step's rate isn't a film's etch rate. The functionals' values are def2-TZVPD single points by PySCF 2.15.1, in SMD water unless another continuum is named, on B3LYP-D4's structures, which a learned potential proposed, and with B3LYP-D4's vibrations. Any CCSD(T) is Psi4 1.11's DLPNO, with MP2's correction to the basis limit and ωB97M-V's solvation. The separate reactants are the cluster alone, and the etchant with its waters, each at 1 mol/L but for water, which is pure. Every method's barrier is along the path whose top is the lowest found by ωB97M-V, though it may start from a minimum beside that path, and every method's highest free energy is on that same path, which needn't be the lowest by the other methods. These calculations missed their check against measurements. ωB97M-V's barriers are 13 kJ/mol (17%) off on average for molecules in water, and order 49 of 53 clearly different pairs rightly, but its differences are about as far off as the measured ones are large. Against films' etch rates it's 27 kJ/mol (30%) off for Si, Ge and their compounds, and 44 (54%) too low for metals' oxides. It orders only 24 of 35 clear pairs of films rightly, and wrongly makes nitride faster than silica in dilute HF, and Ge slower than Si in H₂O₂.", "A metal starts with at most four neighbours here, fewer than it has in many solids, and so may react far more easily than its film. Its levels include its uptake of water, which is taken to be fast, so they aren't like for like with a nonmetal's. It can take up only the case's own few waters, which it shares with any second metal, so it may still have too few.", "The etchant's parts start together, and the cost of bringing them together from a dilute bath is left out."], "members": [{"member": "Ga(OH)₂(H₂O)–OGa(OH)₂(H₂O)", "ωB97M-V": -4.2, "PBE0-D3(BJ)": 9.5, "r²SCAN-D4": -18.8, "LC-ωPBE-D3(BJ)": 7.8, "ωB97M-V in C-PCM": -12.5}, {"member": "In(OH)₂(H₂O)–OIn(OH)₂(H₂O)", "ωB97M-V": -53.2, "PBE0-D3(BJ)": -41.4, "r²SCAN-D4": -67.3, "LC-ωPBE-D3(BJ)": -47.4, "ωB97M-V in C-PCM": -69.8}], "agreement": {"margin": 4.0, "all methods": {"on_each_member's_sign": {"agree": 1, "disagree": 1}, "on_each_pair's_order": {"agree": 1, "disagree": 0}}, "PBE0-D3(BJ) against ωB97M-V": {"on_each_member's_sign": {"agree": 1, "disagree": 1}, "on_each_pair's_order": {"agree": 1, "disagree": 0}, "mean_difference": 12.8, "mean_absolute_difference_as_percent_of_the_mean_size": 44.4, "mean_absolute_difference_in_changes_between_members_as_percent_of_their_mean_size": 3.9}, "r²SCAN-D4 against ωB97M-V": {"on_each_member's_sign": {"agree": 2, "disagree": 0}, "on_each_pair's_order": {"agree": 1, "disagree": 0}, "mean_difference": -14.3, "mean_absolute_difference_as_percent_of_the_mean_size": 50.0, "mean_absolute_difference_in_changes_between_members_as_percent_of_their_mean_size": 1.0}, "LC-ωPBE-D3(BJ) against ωB97M-V": {"on_each_member's_sign": {"agree": 1, "disagree": 1}, "on_each_pair's_order": {"agree": 1, "disagree": 0}, "mean_difference": 8.9, "mean_absolute_difference_as_percent_of_the_mean_size": 31.0, "mean_absolute_difference_in_changes_between_members_as_percent_of_their_mean_size": 12.7}, "ωB97M-V in C-PCM against ωB97M-V": {"on_each_member's_sign": {"agree": 2, "disagree": 0}, "on_each_pair's_order": {"agree": 1, "disagree": 0}, "mean_difference": -12.4, "mean_absolute_difference_as_percent_of_the_mean_size": 43.4, "mean_absolute_difference_in_changes_between_members_as_percent_of_their_mean_size": 16.9}}}]}